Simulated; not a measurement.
{"formula": "BaBeCl4", "space_group": "Pnna", "property": "effective masses", "method": {"name": "r²SCAN+rVV10 without spin–orbit coupling or phonons, as the bare bands' conductivity masses, averaged over each edge's carriers at 300 K", "program": "The DFT code and BoltzTraP2 26.3.1", "known_error": "We have no test on bands as narrow as its holes', whose masses depend strongly on the functional, and whose real carriers often hop as small polarons, while in our tests the electrons' masses of 12 semiconductors were 8% off HSE06's."}, "notes": ["A carrier's mass is the harmonic mean over directions.", "The distance to the next band is the least at one k-point, among the states within 0.1 eV of the edge.", "The remaining notes are on the crystal's structure and ground state.", "The gap of a halide in r²SCAN+rVV10 is typically 25 to 35% too narrow, by our tests."], "values": {"electron_mass_mₑ": 1.5, "electron_masses_by_direction_mₑ": {"along b": 1.0, "along c": 1.4, "along a": 2.9}, "electron_density_of_states_mass_mₑ": 1.5, "effective_density_of_conduction_states_at_300_K_per_cm3": 4.7e+19, "conduction_bottom_at": "Γ", "distance_to_the_next_conduction_band_eV": 0.29, "hole_mass_mₑ": 3.1, "hole_masses_by_direction_mₑ": {"along a": 1.6, "along b": 4.3, "along c": 7.7}, "hole_density_of_states_mass_mₑ": 3.4, "effective_density_of_valence_states_at_300_K_per_cm3": 1.6e+20, "valence_top_at": "Γ", "distance_to_the_next_valence_band_eV": 0.0}, "structure": {"cell": {"a": 6.908, "b": 9.678, "c": 9.265}, "sites": [["Ba", "4d", 0.1796, 0.25, 0.25], ["Be", "4c", 0.25, 0, 0.6818], ["Cl", "8e", 0.0162, 0.0382, 0.8111], ["Cl", "8e", 0.1812, 0.667, 0.9389]], "relaxed_in": "r²SCAN+rVV10", "starting_structure": "a guess, made by putting other elements into another crystal's structure, and relaxing or resizing it with learned potentials"}, "ground_state": {"method": "r²SCAN+rVV10", "program": "dft", "energy_above_hull_meV_per_atom": 6, "magnetic_order": "none"}, "notes_on_the_results": {"notes": ["The remaining notes are on the crystal's structure and ground state.", "The crystal lies 6 meV per atom above another structure of this formula, one built by analogy with a form of SrBeF₄, in space group P2_1/c."]}, "run_times": {"this_property": ["r²SCAN+rVV10 single point with band energies, 5 runs (24 atoms, 16 k-points): from 12 s (bands at 24 k-points) to 1.7 min (bands at 320 k-points) on 16 vCPUs (Intel Xeon), summing to 4.4 min.", "BoltzTraP2, band interpolation and Boltzmann transport (24 atoms, 14 bands, 372 irreducible k-points): 7 s on 4 vCPUs (Intel Xeon).", "Together these used 71 vCPU-minutes."]}}